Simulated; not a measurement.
{"formula": "HfPdIn", "space_group": "P-62c", "property": "Bader charges", "method": {"name": "r²SCAN, with Bader's analysis of the density", "program": "our DFT code", "known_error": "In our tests on over 100 crystals, our DFT code's and VASP's mean charges of an element differed by 0.01 e in the median, and by about 0.3 e at most, in perchlorates, where our DFT code's match a calculation with all the electrons."}, "notes": ["Sites are numbered by element in the order of the structure's list, and are given only where an element's atoms differ by 0.05 e or more.", "A Bader charge is not an oxidation state: in a salt it's usually smaller, and in an alloy it also counts how the atoms share the space.", "Our own script averages the atoms' charges, and gives any maximum of the density on a bond between two like atoms of a non-metal or metalloid to those atoms.", "Electrons between the atoms, as in an electride, count as an atom's unless the density has a maximum there.", "The values leave out spin–orbit coupling."], "structure": {"cell": {"a": 7.467, "c": 7.095}, "sites": [["Hf", "6h", 0.0191, 0.4096, 0.25], ["Pd", "2b", 0, 0, 0.25], ["Pd", "4f", "1/3", "2/3", 0.5355], ["In", "6g", 0.73, 0, 0]], "relaxed_in": "r²SCAN", "starting_structure": "a guess, made by putting other elements into another crystal's structure, and relaxing or resizing it with learned potentials"}, "values": {"mean_charges_e": {"Hf": 1.62, "Pd": -1.49, "In": -0.13}, "charges_of_unlike_sites_e": {"Pd1": -1.22, "Pd2": -1.62}, "mean_basin_volumes_Å3": {"Hf": 15.2, "Pd": 21.9, "In": 20.0}}, "ground_state": {"method": "r²SCAN", "program": "our DFT code", "energy_above_hull_meV_per_atom": 0, "magnetic_order": "none"}, "run_times": {"this_property": ["Our DFT code, r²SCAN single point with Bader charges (18 atoms, 7×7×7 k-mesh): 57 s on 16 vCPUs (Intel Xeon)."]}}